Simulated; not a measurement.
{"series": "Adsorption of the hydrogen halides on Si(111), with one F on each top Si atom, beyond DFT", "what_changes": "the halogen", "about": "These values are gathered from the members' own records, and the series may have further members that aren't given here. A pair of members is compared in the methods that have both. The methods disagree on it if two put it in opposite orders, each by more than any stated margin, and it's otherwise too close to tell if one is within that margin. Signs are counted likewise. A percentage is null where the mean size is within the margin. Agreement between methods doesn't show that they're right.", "quantities": [{"quantity": "adsorption energy, in eV", "methods_and_checks": ["Plane-wave PAW DFT, with one adsorbate in a periodic slab's cell. A learned potential proposed the poses, r²SCAN+rVV10 relaxed the best, and the other functionals took its lowest structure, which they relaxed again on metals and left as it was elsewhere, so another form may be lower in them. Each value is for the lowest structure found in which the adsorbate stays whole, counted from the clean slab and the free adsorbate, and is negative for binding. A member that reacted in every start, or in effect in its lowest structure, is missing. Reactions weren't searched for and no barrier was calculated, so a member with no remark on a lower product may be only metastable too. Members can also differ in their cell, as each one's coverage shows, and unlike surfaces in their slab's thickness and in how fully they're ended. The methods beyond DFT are single points on r²SCAN+rVV10's structures. The RPA takes the whole slab and PBEsol's orbitals, and rSE adds renormalised single excitations. A CCSD(T)-corrected value is RPA+rSE's on the slab, or failing that r²SCAN+rVV10's, plus CCSD(T)'s difference from it on a capped cluster."], "members": [{"member": "HF", "note": "0.9 per nm²; hydrogen-bonded; in r²SCAN+rVV10 its class is unchecked against measurements; in CCSD(T) its class is unchecked against measurements", "CCSD(T)-corrected": -0.07, "RPA+rSE": -0.14, "RPA": -0.01, "r²SCAN+rVV10": -0.17, "rev-vdW-DF2": -0.08, "RPBE-D3": 0.04, "HSE06-D3": -0.05, "ωB97M-V": -0.14}, {"member": "HCl", "note": "0.9 per nm²; no bond to the surface; in r²SCAN+rVV10 its class is unchecked against measurements; in CCSD(T) its class is unchecked against measurements", "CCSD(T)-corrected": -0.1, "RPA+rSE": -0.11, "RPA": -0.07, "r²SCAN+rVV10": -0.11, "rev-vdW-DF2": -0.1, "RPBE-D3": -0.11, "HSE06-D3": -0.13, "ωB97M-V": -0.11}], "agreement": {"margin": 0.05, "all methods": {"on_each_member's_sign": {"agree": 1, "disagree": 0, "too_close_to_tell": 1}, "on_each_pair's_order": {"agree": 0, "disagree": 1}}, "RPA+rSE against CCSD(T)-corrected": {"on_each_member's_sign": {"agree": 2, "disagree": 0}, "on_each_pair's_order": {"agree": 0, "disagree": 0, "too_close_to_tell": 1}, "mean_difference": -0.04, "mean_absolute_difference_as_percent_of_the_mean_size": 47.1, "mean_absolute_difference_in_changes_between_members_as_percent_of_their_mean_size": null}, "RPA against CCSD(T)-corrected": {"on_each_member's_sign": {"agree": 1, "disagree": 0, "too_close_to_tell": 1}, "on_each_pair's_order": {"agree": 0, "disagree": 0, "too_close_to_tell": 1}, "mean_difference": 0.045, "mean_absolute_difference_as_percent_of_the_mean_size": 52.9, "mean_absolute_difference_in_changes_between_members_as_percent_of_their_mean_size": null}, "r²SCAN+rVV10 against CCSD(T)-corrected": {"on_each_member's_sign": {"agree": 2, "disagree": 0}, "on_each_pair's_order": {"agree": 0, "disagree": 0, "too_close_to_tell": 1}, "mean_difference": -0.055, "mean_absolute_difference_as_percent_of_the_mean_size": 64.7, "mean_absolute_difference_in_changes_between_members_as_percent_of_their_mean_size": null}, "rev-vdW-DF2 against CCSD(T)-corrected": {"on_each_member's_sign": {"agree": 2, "disagree": 0}, "on_each_pair's_order": {"agree": 0, "disagree": 0, "too_close_to_tell": 1}, "mean_difference": -0.005, "mean_absolute_difference_as_percent_of_the_mean_size": 5.9, "mean_absolute_difference_in_changes_between_members_as_percent_of_their_mean_size": null}, "RPBE-D3 against CCSD(T)-corrected": {"on_each_member's_sign": {"agree": 1, "disagree": 0, "too_close_to_tell": 1}, "on_each_pair's_order": {"agree": 0, "disagree": 0, "too_close_to_tell": 1}, "mean_difference": 0.05, "mean_absolute_difference_as_percent_of_the_mean_size": 70.6, "mean_absolute_difference_in_changes_between_members_as_percent_of_their_mean_size": null}, "HSE06-D3 against CCSD(T)-corrected": {"on_each_member's_sign": {"agree": 1, "disagree": 0, "too_close_to_tell": 1}, "on_each_pair's_order": {"agree": 0, "disagree": 0, "too_close_to_tell": 1}, "mean_difference": -0.005, "mean_absolute_difference_as_percent_of_the_mean_size": 29.4, "mean_absolute_difference_in_changes_between_members_as_percent_of_their_mean_size": null}, "ωB97M-V against CCSD(T)-corrected": {"on_each_member's_sign": {"agree": 2, "disagree": 0}, "on_each_pair's_order": {"agree": 0, "disagree": 0, "too_close_to_tell": 1}, "mean_difference": -0.04, "mean_absolute_difference_as_percent_of_the_mean_size": 47.1, "mean_absolute_difference_in_changes_between_members_as_percent_of_their_mean_size": null}}}]}